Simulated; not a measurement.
{"formula": "Ta5GaGe2", "space_group": "I4/mcm", "property": "orbital make-up of the electronic states", "method": {"name": "r²SCAN, with Löwdin's projections of the states", "program": "our DFT code", "known_error": "In our tests on 61 crystals, our DFT code and VASP agreed within 0.05 eV on a centre and 1 point on a share nine times in ten, but another choice of orbitals often changes a share by 10 to 60% of itself, and typically moves a centre by 0.1 eV, or by 0.3 for an early metal's d and 0.7 for a metal's p."}, "notes": ["Our DFT code projects the states on free atoms' orbitals, made orthogonal by Löwdin's method, and our own script averages over energy, so counts and shares are approximate.", "A shell's centre is the mean energy of the middle 80% of its filled states, over all its element's atoms, and its marks are the means around their 10% and 90% points. Its count includes its share of the bonds, so a formally empty shell has one too.", "Energies are from the Fermi level, and states are counted down to −17 eV. A shell may have gaps between its marks, so its centre is a mean and needn't be a level. Weight in a distant band can pull a mark far out, and the centre too.", "Densities of states are of both spins, and are converged to about 5%, except beside narrow peaks and in dips. Those at the Fermi level are averaged over about 0.1 eV, so beside a steep edge they take in its tail.", "The rest of the states lies in shells that aren't named, such as most elements' outer s, or in no orbital, as between the atoms. Most metals' empty p shells aren't projected on, so their neighbours' counts and shares take in part of that weight.", "These states are calculated without spin–orbit coupling, which would split Ta 5d."], "values": {"filled_shells": {"Ta 5d": {"electrons_per_atom": 4.1, "centre_eV": -2.51, "lower_mark_eV": -6.2, "upper_mark_eV": -0.8}, "Ga 4s": {"electrons_per_atom": 1.1, "centre_eV": -7.58, "lower_mark_eV": -8.6, "upper_mark_eV": -4.5}, "Ga 4p": {"electrons_per_atom": 2.5, "centre_eV": -3.2, "lower_mark_eV": -6.0, "upper_mark_eV": -1.5}, "Ge 4s": {"electrons_per_atom": 1.2, "centre_eV": -10.15, "lower_mark_eV": -12.1, "upper_mark_eV": -5.4}, "Ge 4p": {"electrons_per_atom": 2.9, "centre_eV": -4.33, "lower_mark_eV": -7.6, "upper_mark_eV": -1.9}}, "states_at_the_fermi_level_per_eV_per_atom": 0.17, "mean_states_per_eV_per_atom_in_ranges_from_the_fermi_level": {"−1.5 to 0 eV": 0.51, "−0.3 to 0 eV": 0.2, "0 to 0.3 eV": 0.22, "0 to 1.5 eV": 0.44}, "shares_at_the_fermi_level_percent": {"Ta 5d": 87, "Ge 4p": 7, "Ga 4p": 2, "the rest": 4}, "states_at_the_fermi_level_per_eV_per_atom_of_its_element": {"Ta 5d": 0.23, "Ga 4s": 0.002, "Ga 4p": 0.029, "Ge 4s": 0.002, "Ge 4p": 0.047}}, "structure": {"cell": {"a": 6.642, "c": 12.021}, "sites": [["Ta", "4c", 0, 0, 0], ["Ta", "16l", 0.1617, 0.6617, 0.1535], ["Ga", "4a", 0, 0, 0.25], ["Ge", "8h", 0.3647, 0.8647, 0]], "relaxed_in": "r²SCAN", "starting_structure": "a guess, made by putting other elements into another crystal's structure, and relaxing or resizing it with learned potentials"}, "ground_state": {"method": "r²SCAN", "program": "our DFT code", "energy_above_hull_meV_per_atom": 0, "magnetic_order": "none"}, "notes_on_the_results": {"notes": ["Within 1.5 eV of the Fermi level the density of states, per eV and atom and averaged over about 0.1 eV, is highest (1.04) at the lower end of that range. Within 1.5 eV of the Fermi level it is lowest (0.15) at −0.05 eV.", "The remaining notes are on the crystal's structure and ground state.", "Spin–orbit coupling takes the ground state's density of states at the Fermi level from 0.17 to 0.11 per eV per atom."]}, "run_times": {"this_property": ["Our DFT code, r²SCAN single point with density of states (16 atoms, 6×6×6 k-mesh, 12×12×12 k-mesh for the density of states): 41 s on 16 vCPUs (AMD EPYC)."]}}